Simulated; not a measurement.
{"formula": "Ba5In4Te4Se7", "space_group": "Imm2", "property": "band gap", "method": {"name": "HSE06, without phonons or spin–orbit coupling, but for the values that name the coupling", "program": "dft", "known_error": "In our tests on 150 semiconductors to which it gave 1 to 4 eV, HSE06 missed the measured gap by 0.3 eV on average, and was up to about 1 eV too narrow in ionic ones."}, "notes": ["The change that spin–orbit coupling makes to the gap is from HSE06 made self-consistent with it.", "In our tests on 16 gaps under 4 eV, HSE06 with the coupling was 0.2 eV narrower than measured on average, and it can be 1 eV narrower in an ionic crystal.", "Coordinates of k are in the reciprocal axes of the conventional cell."], "structure": {"cell": {"a": 4.471, "b": 39.996, "c": 7.602}, "sites": [["Ba", "2a", 0, 0, 0], ["Ba", "4d", 0, 0.1145, 0.1456], ["Ba", "4d", 0, 0.1877, 0.6453], ["In", "4d", 0, 0.3005, 0.6178], ["In", "4d", 0, 0.444, 0.0077], ["Te", "4d", 0, 0.0907, 0.6391], ["Te", "4d", 0, 0.2409, 0.0494], ["Se", "2b", 0, 0.5, 0.1811], ["Se", "4d", 0, 0.3405, 0.8785], ["Se", "4d", 0, 0.3476, 0.3851], ["Se", "4d", 0, 0.4468, 0.6667]], "relaxed_in": "r²SCAN+rVV10", "starting_structure": "a guess, made by putting other elements into another crystal's structure, and relaxing or resizing it with learned potentials"}, "values": {"band_gap_eV": 1.83, "gap_type": "direct", "valence_top_at": "Γ", "conduction_bottom_at": "Γ", "least_direct_gap_eV": 1.83, "band_gap_with_spin_orbit_eV": 1.7, "least_direct_gap_with_spin_orbit_eV": 1.7}, "ground_state": {"method": "r²SCAN+rVV10", "program": "dft", "energy_above_hull_meV_per_atom": 1, "band_gap_eV": 1.45, "band_gap_with_spin_orbit_eV": 1.35, "magnetic_order": "none"}, "notes_on_the_results": {"notes": ["The valence bands are as high at the zone-boundary point k = (0, 1, 0), to within 0.01 eV."]}, "run_times": {"this_property": ["HSE06 single point with band energies, 2 runs (20 atoms, 15 k-points): 22 s (bands at 1 k-point) and 60 s (bands at 5 k-points) on 32 vCPUs (AMD EPYC).", "HSE06+SOC single point with band energies (20 atoms, 15 k-points, bands at 1 k-point): 2.9 min on 32 vCPUs (AMD EPYC).", "Together these used 2.3 vCPU-hours."]}}